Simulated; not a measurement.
{"material": "C2/c ZnSiO₃(110) on P2/c ZnWO₄(010)", "family": "junctions of semiconductors and insulators", "design": {"substrate": "ZnWO4", "film": "ZnSiO3", "fit": 1}, "method": "One abrupt interface between two stoichiometric slabs in vacuum, at 0 K, with the film strained to the substrate. Indices are on the axes of each space group's standard setting. Each crystal was relaxed beforehand in r²SCAN+rVV10 in VASP. The learned potential PET-MAD ranked its faces and endings, and with D3 chose the arrangement, and but for magnetic metals and some other magnets set the film's thinning and inner displacements and each slab's far face, which DFT holds as they are. r²SCAN+rVV10 in our DFT code (PAW, 480 eV, dipole correction) relaxed up to 6 Å on each side of the interface, and the same atoms of each slab alone, for up to three pairs of endings. The values are those of the pair with the highest work of separation less the cost of its two cuts, which is the potential's less what the bare slabs gain in DFT. Band edges are those of the unstrained bulk crystals in HSE06, plus any spin–orbit shift from r²SCAN in VASP, lined up by the atoms' potentials in each slab's middle, and followed to the interface along any field there.", "check_against_measurements": {"summary": "The valence offsets were compared with published measurements on 103 pairs, whatever face was measured, and the conduction offsets on 40, many of them derived from measured gaps. They were 0.91 and 0.93 eV off (root mean square). Half of the valence offsets were within 0.38 eV, but 19 missed by over 1 eV, and the worst by 3.9 eV. Sorted afterwards, those with a face that is said to be made neutral by a partly filled plane, or with a warning of a field, did no better than predicting no change, and those with a gap of over 6 eV were about 1.2 eV off. The work and the dipole are unchecked. About a fifth of the library was added after this comparison: most of its magnets, ordered alloys and semimetals, every crystal of over 24 atoms, and those with Pr, Nd or a noble gas.", "properties": {"valence offset": {"bar": "missed, with a mean error in a change of 0.92 eV, against a bar of 0.35 and 1.76 for predicting no change", "least_change_taken_as_resolved": "0.95 eV"}, "conduction offset": {"bar": "missed, with a mean error in a change of 0.70 eV, against a bar of 0.35 and 1.42 for predicting no change", "least_change_taken_as_resolved": "0.95 eV"}}}, "warnings": ["Nothing tests how far the two crystals would react in time, or whether this interface could be grown. Other faces, endings or oxygen contents can give very different values."], "caution": "Some of these results are doubtful; see the notes after them.", "substrate": {"formula": "ZnWO4", "space_group": "P2/c", "lattice_lengths_A": [4.661, 5.689, 4.908], "face": "(010)", "cells_in_the_ending": 1, "outer_planes_before_relaxing": "O₂, Zn at 0.3 Å, W at 1.1 Å, O₂ at 1.6 Å", "on_the_relaxed_bare_face": "each element's outermost atom lies at a depth of 0.0 Å for O, 0.5 Å for Zn and 1.1 Å for W", "hse06_gap_eV": 4.35, "r2scan_rvv10_gap_without_spin_orbit_coupling_eV": 3.26, "spin_orbit_coupling_included": true, "bare_ionisation_energy_eV": 8.18, "bare_electron_affinity_eV": 3.83}, "film": {"formula": "ZnSiO3", "space_group": "C2/c", "lattice_lengths_A": [9.714, 9.108, 5.284], "face": "(110)", "cells_in_the_ending": 1, "outer_planes_before_relaxing": "O, ZnO at 0.5 Å, ZnSiO at 1.2 Å, O at 1.9 Å", "on_the_relaxed_bare_face": "each element's outermost atom lies at a depth of 0.0 Å for O, 0.6 Å for Zn and 1.0 Å for Si", "note": "The lattice lengths are the unstrained crystal's, and the bare levels the strained film's.", "hse06_gap_eV": 5.55, "r2scan_rvv10_gap_without_spin_orbit_coupling_eV": 4.15, "spin_orbit_coupling_included": true, "bare_ionisation_energy_eV": 9.28, "bare_electron_affinity_eV": 3.73}, "fit": "2 cells of ZnSiO₃(110) on 3 of ZnWO₄(010), with [1-10] along [101], in 68.6 Å² and 264 atoms; the film is strained by +1.3% and −0.2% in the plane and −0.1% along its normal", "values": {"valence_offset_eV": -0.43, "conduction_offset_eV": 0.77, "work_of_separation_J_per_m2": 0.75, "shortest_distance_across_A": 1.89, "interface_dipole_eV": 0.67, "alignment": "straddling (type I), with the lower conduction edge in ZnWO₄ and the higher valence edge in ZnWO₄"}, "standard_errors": {}, "definitions": {"valence_offset_eV": "The film's valence edge less the substrate's.", "conduction_offset_eV": "The film's conduction edge less the substrate's.", "work_of_separation_J_per_m2": "The energy to part the interface into two relaxed slabs, with the film still strained.", "shortest_distance_across_A": "The shortest distance between an atom of the substrate and one of the film.", "interface_dipole_eV": "How far joining raises the film's levels against the substrate's, from where a common vacuum level puts them."}, "search": ["the learned potential PET-MAD, with D3's dispersion, relaxed 32 placings, and has a work of separation of 0.72 J/m² for this one", "ZnWO₄ ends, before relaxing and in one cell of its face, in O₂, Zn at 0.3 Å, W at 1.1 Å, O₂ at 1.6 Å", "ZnSiO₃ ends, before relaxing and in one cell of its face, in O, ZnO at 0.5 Å, ZnSiO at 1.2 Å, O at 1.9 Å"], "other_endings": [], "bonding": "shortest distance across 1.89 Å (O–Zn, the film's atom first); contacts within 1.17 times their covalent radii and 0.7 Å of both atoms' shortest: O–Zn 2.9 per nm² at 1.89–2.13 Å, Zn–O 2.9 per nm² at 1.96–2.18 Å", "structure": {"cell_A": [[-4.62, 4.908, 0.0], [-9.363, -4.908, 0.0], [0.0, 0.0, 56.0]], "symbols": "O O Zn W O O O O W Zn O O O O Zn W O O O O W Zn O O O O Zn W O O O O W Zn O O O O Zn W O O O O W Zn O O O O Zn W O O O O W Zn O O O O Zn W O O O O W Zn O O O O Zn W O O O O W Zn O O O O Zn W O O O O W Zn O O O O Zn W O O O O W Zn O O O O Zn W O O O O W Zn O O O O Zn W O O O O W Zn O O O O Zn W O O O O W Zn O O O Zn O O Si Zn O O O Si Si O O O Zn Si O O Zn O O Zn O O Si Zn O O O Si Si O O O Zn Si O O Zn O O Zn O O Si Zn O O O Si Si O O O Zn Si O O Zn O O Zn O O Si Zn O O O Si Si O O O Zn Si O O Zn O O Zn O O Si Zn O O O Si Si O O O Zn Si O O Zn O O Zn O O Si Zn O O O Si Si O O O Zn Si O O Zn O", "substrate_atoms": 144, "positions_from_the_learned_potential_A": [[-3.47, -0.32, 7.23], [-5.84, 2.78, 7.23], [-9.32, 1.24, 7.77], [-2.35, -1.22, 8.28], [-8.01, 2.19, 8.81], [-5.96, 0.28, 8.81], [-5.96, 2.75, 9.99], [-3.35, -0.29, 9.98], [-6.98, 1.23, 10.45], [-4.63, 3.68, 11.2], [-5.79, 0.47, 11.55], [-8.18, 1.98, 11.55], [-3.53, -0.48, 12.93], [-5.77, 2.93, 12.93], [-9.31, 1.23, 13.25], [-2.34, -1.23, 14.04], [-7.99, 2.14, 14.48], [-5.97, 0.32, 14.48], [-5.95, 2.77, 15.68], [-3.35, -0.32, 15.68], [-6.98, 1.23, 16.12], [-4.63, 3.68, 16.91], [-5.79, 0.48, 17.23], [-8.17, 1.98, 17.23], [-3.53, -0.48, 18.62], [-5.77, 2.93, 18.62], [-9.31, 1.23, 18.94], [-2.34, -1.23, 19.73], [-7.99, 2.14, 20.17], [-5.97, 0.32, 20.17], [-5.95, 2.77, 21.37], [-3.35, -0.32, 21.37], [-6.98, 1.23, 21.81], [-4.63, 3.68, 22.6], [-5.79, 0.48, 22.92], [-8.17, 1.98, 22.92], [-3.55, -0.49, 24.24], [-5.74, 2.93, 24.27], [-9.32, 1.21, 24.66], [-2.37, -1.23, 25.34], [-7.94, 2.13, 25.82], [-5.93, 0.27, 25.84], [-5.78, 2.65, 26.98], [-3.29, -0.4, 26.97], [-6.89, 1.23, 27.49], [-4.52, 3.52, 28.19], [-5.93, 0.21, 28.64], [-7.92, 2.21, 28.53], [-12.79, -0.32, 7.23], [-10.54, -2.12, 7.23], [-4.66, 1.24, 7.77], [-11.67, -1.22, 8.28], [-3.35, 2.19, 8.81], [-1.3, 0.28, 8.81], [-10.66, -2.16, 9.99], [-12.67, -0.29, 9.98], [-2.32, 1.23, 10.45], [-9.33, -1.23, 11.2], [-1.13, 0.47, 11.55], [-3.51, 1.98, 11.55], [-12.85, -0.48, 12.93], [-10.47, -1.98, 12.93], [-4.65, 1.23, 13.25], [-11.66, -1.23, 14.04], [-3.33, 2.14, 14.48], [-1.31, 0.32, 14.48], [-10.66, -2.14, 15.68], [-12.67, -0.32, 15.68], [-2.32, 1.23, 16.12], [-9.33, -1.23, 16.91], [-1.13, 0.48, 17.23], [-3.51, 1.98, 17.23], [-12.85, -0.48, 18.62], [-10.47, -1.98, 18.62], [-4.65, 1.23, 18.94], [-11.66, -1.23, 19.73], [-3.33, 2.14, 20.17], [-1.31, 0.32, 20.17], [-10.66, -2.14, 21.37], [-12.67, -0.32, 21.37], [-2.32, 1.23, 21.81], [-9.33, -1.23, 22.6], [-1.13, 0.48, 22.92], [-3.51, 1.98, 22.92], [-12.82, -0.47, 24.34], [-10.46, -1.95, 24.37], [-4.6, 1.28, 24.65], [-11.62, -1.16, 25.47], [-3.28, 2.16, 25.92], [-1.32, 0.31, 25.73], [-10.69, -2.05, 27.23], [-12.73, -0.21, 27.08], [-2.17, 1.15, 27.43], [-9.42, -0.85, 28.32], [-0.96, 0.32, 28.34], [-3.32, 1.45, 28.78], [-8.13, -0.32, 7.23], [-5.88, -2.12, 7.23], [-9.36, -3.67, 7.77], [-7.01, -1.22, 8.28], [-8.05, -2.72, 8.81], [-10.62, 0.28, 8.81], [-6.0, -2.16, 9.99], [-8.01, -0.29, 9.98], [-7.02, -3.68, 10.45], [-4.67, -1.23, 11.2], [-10.45, 0.47, 11.55], [-8.22, -2.93, 11.55], [-8.19, -0.48, 12.93], [-5.81, -1.98, 12.93], [-9.35, -3.68, 13.25], [-7.0, -1.23, 14.04], [-8.03, -2.77, 14.48], [-10.64, 0.32, 14.48], [-6.0, -2.14, 15.68], [-8.01, -0.32, 15.68], [-7.02, -3.68, 16.12], [-4.67, -1.23, 16.91], [-10.45, 0.48, 17.23], [-8.21, -2.93, 17.23], [-8.19, -0.48, 18.62], [-5.81, -1.98, 18.62], [-9.35, -3.68, 18.94], [-7.0, -1.23, 19.73], [-8.03, -2.77, 20.17], [-10.64, 0.32, 20.17], [-6.0, -2.14, 21.37], [-8.01, -0.32, 21.37], [-7.02, -3.68, 21.81], [-4.67, -1.23, 22.6], [-10.45, 0.48, 22.92], [-8.21, -2.93, 22.92], [-8.19, -0.48, 24.3], [-5.84, -2.01, 24.33], [-9.33, -3.68, 24.57], [-7.01, -1.21, 25.42], [-8.11, -2.72, 25.9], [-10.64, 0.36, 25.91], [-6.08, -2.12, 27.1], [-8.06, -0.21, 27.02], [-7.28, -3.51, 27.63], [-4.63, -1.28, 28.19], [-10.76, 0.58, 28.69], [-8.25, -2.56, 28.83], [-8.48, -2.06, 48.77], [-9.84, -0.9, 48.11], [-11.73, 0.38, 48.25], [-6.41, 0.27, 47.36], [-7.82, -3.12, 47.78], [-7.91, 1.52, 47.13], [-6.75, -2.37, 46.78], [-9.18, 0.17, 46.57], [-9.02, -3.75, 46.77], [-5.94, -0.99, 46.49], [-9.72, 0.24, 45.05], [-11.36, 0.08, 45.06], [-6.23, -0.7, 44.92], [-9.22, 1.72, 44.54], [-7.39, -1.94, 44.09], [-12.56, -0.05, 43.92], [-9.12, -0.83, 43.97], [-8.32, -3.47, 43.43], [-10.12, -2.41, 43.21], [-7.29, 1.39, 42.79], [-6.6, -1.32, 42.31], [-8.45, 0.04, 41.88], [-10.25, 1.1, 41.67], [-9.47, -1.57, 41.21], [-6.07, -2.34, 41.15], [-11.17, -0.46, 41.02], [-4.8, -1.63, 40.43], [-7.59, 0.72, 40.11], [-7.3, -2.55, 40.09], [-8.93, -2.59, 40.06], [-8.11, 1.05, 38.62], [-9.74, 1.01, 38.59], [-9.45, -2.26, 38.57], [-12.25, 0.09, 38.25], [-5.86, -1.08, 37.65], [-10.97, 0.8, 37.52], [-7.57, 0.02, 37.46], [-6.79, -2.64, 37.01], [-8.59, -1.58, 36.8], [-10.44, -0.22, 36.37], [-9.75, -2.94, 35.89], [-6.92, 0.87, 35.47], [-8.77, 1.92, 35.26], [-7.9, -0.71, 34.67], [-4.53, -1.51, 34.76], [-9.64, 0.36, 34.6], [-7.88, -3.23, 34.07], [-10.73, -0.88, 33.7], [-5.69, -1.63, 33.57], [-7.35, -1.77, 33.56], [-11.25, -0.53, 32.21], [-8.14, 1.94, 31.96], [-7.8, -1.6, 32.02], [-10.57, 0.9, 31.78], [-9.13, -2.58, 31.11], [-9.3, 1.42, 30.88], [-10.83, -1.63, 31.11], [-5.16, -1.97, 30.33], [-6.94, -0.68, 30.36], [-8.68, 0.17, 30.04], [-3.8, 0.4, 48.77], [-5.16, 1.55, 48.11], [-7.05, 2.83, 48.25], [-11.09, -2.18, 47.36], [-3.14, -0.67, 47.78], [-12.59, -0.94, 47.13], [-2.07, 0.08, 46.78], [-4.5, 2.62, 46.57], [-4.34, -1.29, 46.77], [-10.62, -3.45, 46.49], [-5.04, 2.7, 45.05], [-6.68, 2.54, 45.06], [-10.91, -3.16, 44.92], [-4.54, 4.17, 44.54], [-2.71, 0.52, 44.09], [-7.87, 2.41, 43.92], [-4.44, 1.63, 43.97], [-3.64, -1.02, 43.43], [-5.44, 0.04, 43.21], [-11.97, -1.06, 42.79], [-1.92, 1.14, 42.31], [-3.77, 2.49, 41.88], [-5.57, 3.55, 41.67], [-4.79, 0.89, 41.21], [-1.39, 0.11, 41.15], [-6.49, 2.0, 41.02], [-9.48, -4.09, 40.43], [-12.28, -1.74, 40.11], [-2.62, -0.1, 40.09], [-4.25, -0.14, 40.06], [-3.43, 3.5, 38.62], [-5.06, 3.46, 38.59], [-4.76, 0.2, 38.57], [-7.57, 2.55, 38.25], [-10.55, -3.54, 37.65], [-6.29, 3.26, 37.52], [-2.88, 2.48, 37.46], [-2.11, -0.18, 37.01], [-3.91, 0.88, 36.8], [-5.76, 2.23, 36.37], [-5.07, -0.48, 35.89], [-11.61, -1.58, 35.47], [-13.38, -0.5, 35.27], [-3.27, 1.73, 34.76], [-9.19, -3.95, 34.74], [-4.97, 2.88, 34.62], [-3.22, -0.82, 34.07], [-6.15, 1.64, 33.79], [-1.08, 0.75, 33.7], [-2.7, 0.68, 33.66], [-6.51, 1.85, 32.23], [-12.88, -0.46, 32.28], [-3.3, 0.82, 32.16], [-5.93, 3.32, 31.88], [-4.49, -0.68, 31.73], [-4.76, 4.25, 31.21], [-5.92, 0.62, 31.38], [-0.75, 0.77, 30.84], [-2.76, 1.9, 30.6], [-4.11, 3.4, 30.02]], "relaxed_positions_A": [[-3.47, -0.32, 7.23], [-5.84, 2.78, 7.23], [-9.32, 1.24, 7.77], [-2.35, -1.22, 8.28], [-8.01, 2.19, 8.81], [-5.96, 0.28, 8.81], [-5.96, 2.75, 9.99], [-3.35, -0.29, 9.98], [-6.98, 1.23, 10.45], [-4.63, 3.68, 11.2], [-5.79, 0.47, 11.55], [-8.18, 1.98, 11.55], [-3.53, -0.48, 12.93], [-5.77, 2.93, 12.93], [-9.31, 1.23, 13.25], [-2.34, -1.23, 14.04], [-7.99, 2.14, 14.48], [-5.97, 0.32, 14.48], [-5.95, 2.77, 15.68], [-3.35, -0.32, 15.68], [-6.98, 1.23, 16.12], [-4.63, 3.68, 16.91], [-5.79, 0.48, 17.23], [-8.17, 1.98, 17.23], [-3.53, -0.48, 18.62], [-5.77, 2.93, 18.62], [-9.31, 1.23, 18.94], [-2.34, -1.23, 19.73], [-7.99, 2.14, 20.17], [-5.97, 0.32, 20.17], [-5.95, 2.77, 21.37], [-3.35, -0.32, 21.37], [-6.98, 1.23, 21.81], [-4.63, 3.68, 22.6], [-5.79, 0.48, 22.92], [-8.17, 1.98, 22.92], [-3.54, -0.49, 24.24], [-5.75, 2.92, 24.28], [-9.33, 1.2, 24.67], [-2.37, -1.24, 25.35], [-7.95, 2.13, 25.83], [-5.94, 0.27, 25.85], [-5.79, 2.66, 26.98], [-3.29, -0.4, 26.97], [-6.91, 1.23, 27.49], [-4.52, 3.5, 28.18], [-5.93, 0.23, 28.64], [-7.93, 2.2, 28.54], [-12.79, -0.32, 7.23], [-10.54, -2.12, 7.23], [-4.66, 1.24, 7.77], [-11.67, -1.22, 8.28], [-3.35, 2.19, 8.81], [-1.3, 0.28, 8.81], [-10.66, -2.16, 9.99], [-12.67, -0.29, 9.98], [-2.32, 1.23, 10.45], [-9.33, -1.23, 11.2], [-1.13, 0.47, 11.55], [-3.51, 1.98, 11.55], [-12.85, -0.48, 12.93], [-10.47, -1.98, 12.93], [-4.65, 1.23, 13.25], [-11.66, -1.23, 14.04], [-3.33, 2.14, 14.48], [-1.31, 0.32, 14.48], [-10.66, -2.14, 15.68], [-12.67, -0.32, 15.68], [-2.32, 1.23, 16.12], [-9.33, -1.23, 16.91], [-1.13, 0.48, 17.23], [-3.51, 1.98, 17.23], [-12.85, -0.48, 18.62], [-10.47, -1.98, 18.62], [-4.65, 1.23, 18.94], [-11.66, -1.23, 19.73], [-3.33, 2.14, 20.17], [-1.31, 0.32, 20.17], [-10.66, -2.14, 21.37], [-12.67, -0.32, 21.37], [-2.32, 1.23, 21.81], [-9.33, -1.23, 22.6], [-1.13, 0.48, 22.92], [-3.51, 1.98, 22.92], [-12.82, -0.46, 24.33], [-10.46, -1.95, 24.38], [-4.61, 1.27, 24.66], [-11.64, -1.16, 25.48], [-3.29, 2.17, 25.93], [-1.32, 0.31, 25.74], [-10.69, -2.05, 27.23], [-12.73, -0.21, 27.08], [-2.16, 1.15, 27.44], [-9.43, -0.85, 28.33], [-0.95, 0.32, 28.35], [-3.33, 1.45, 28.77], [-8.13, -0.32, 7.23], [-5.88, -2.12, 7.23], [-9.36, -3.67, 7.77], [-7.01, -1.22, 8.28], [-8.05, -2.72, 8.81], [-10.62, 0.28, 8.81], [-6.0, -2.16, 9.99], [-8.01, -0.29, 9.98], [-7.02, -3.68, 10.45], [-4.67, -1.23, 11.2], [-10.45, 0.47, 11.55], [-8.22, -2.93, 11.55], [-8.19, -0.48, 12.93], [-5.81, -1.98, 12.93], [-9.35, -3.68, 13.25], [-7.0, -1.23, 14.04], [-8.03, -2.77, 14.48], [-10.64, 0.32, 14.48], [-6.0, -2.14, 15.68], [-8.01, -0.32, 15.68], [-7.02, -3.68, 16.12], [-4.67, -1.23, 16.91], [-10.45, 0.48, 17.23], [-8.21, -2.93, 17.23], [-8.19, -0.48, 18.62], [-5.81, -1.98, 18.62], [-9.35, -3.68, 18.94], [-7.0, -1.23, 19.73], [-8.03, -2.77, 20.17], [-10.64, 0.32, 20.17], [-6.0, -2.14, 21.37], [-8.01, -0.32, 21.37], [-7.02, -3.68, 21.81], [-4.67, -1.23, 22.6], [-10.45, 0.48, 22.92], [-8.21, -2.93, 22.92], [-8.19, -0.47, 24.3], [-5.85, -2.01, 24.34], [-9.33, -3.68, 24.58], [-7.01, -1.22, 25.42], [-8.11, -2.72, 25.91], [-10.65, 0.36, 25.93], [-6.08, -2.13, 27.11], [-8.06, -0.21, 27.02], [-7.27, -3.52, 27.63], [-4.63, -1.27, 28.18], [-10.78, 0.56, 28.7], [-8.24, -2.56, 28.84], [-8.47, -2.06, 48.76], [-9.83, -0.91, 48.11], [-11.72, 0.38, 48.25], [-6.4, 0.27, 47.36], [-7.81, -3.12, 47.78], [-7.9, 1.51, 47.13], [-6.74, -2.37, 46.78], [-9.17, 0.16, 46.57], [-9.01, -3.75, 46.76], [-5.93, -1.0, 46.48], [-9.71, 0.24, 45.04], [-11.35, 0.08, 45.06], [-6.22, -0.7, 44.92], [-9.21, 1.72, 44.54], [-7.38, -1.94, 44.08], [-12.54, -0.05, 43.92], [-9.11, -0.83, 43.96], [-8.31, -3.48, 43.43], [-10.11, -2.41, 43.21], [-7.28, 1.39, 42.79], [-6.59, -1.32, 42.3], [-8.44, 0.03, 41.88], [-10.24, 1.1, 41.66], [-9.46, -1.57, 41.21], [-6.06, -2.34, 41.15], [-11.16, -0.46, 41.02], [-4.78, -1.64, 40.42], [-7.58, 0.72, 40.11], [-7.29, -2.55, 40.08], [-8.92, -2.59, 40.06], [-8.1, 1.05, 38.61], [-9.73, 1.01, 38.59], [-9.43, -2.26, 38.56], [-12.24, 0.09, 38.25], [-5.85, -1.09, 37.65], [-10.96, 0.8, 37.52], [-7.55, 0.02, 37.46], [-6.78, -2.64, 37.01], [-8.58, -1.58, 36.79], [-10.43, -0.23, 36.37], [-9.74, -2.94, 35.89], [-6.91, 0.87, 35.46], [-8.76, 1.92, 35.26], [-7.89, -0.71, 34.67], [-4.52, -1.51, 34.75], [-9.63, 0.36, 34.59], [-7.87, -3.24, 34.06], [-10.72, -0.88, 33.7], [-5.68, -1.64, 33.57], [-7.35, -1.78, 33.56], [-11.25, -0.53, 32.2], [-8.14, 1.92, 31.97], [-7.8, -1.6, 32.02], [-10.59, 0.9, 31.77], [-9.12, -2.58, 31.09], [-9.31, 1.42, 30.88], [-10.83, -1.63, 31.1], [-5.15, -1.97, 30.33], [-6.93, -0.67, 30.35], [-8.68, 0.16, 30.04], [-3.79, 0.4, 48.76], [-5.15, 1.55, 48.11], [-7.04, 2.83, 48.25], [-11.08, -2.18, 47.36], [-3.13, -0.67, 47.78], [-12.58, -0.94, 47.13], [-2.06, 0.08, 46.78], [-4.48, 2.62, 46.57], [-4.33, -1.29, 46.76], [-10.61, -3.45, 46.48], [-5.03, 2.7, 45.04], [-6.67, 2.54, 45.06], [-10.9, -3.16, 44.92], [-4.53, 4.17, 44.54], [-2.7, 0.52, 44.08], [-7.86, 2.4, 43.92], [-4.43, 1.63, 43.96], [-3.63, -1.02, 43.43], [-5.43, 0.04, 43.21], [-11.96, -1.06, 42.79], [-1.91, 1.14, 42.3], [-3.76, 2.49, 41.88], [-5.56, 3.55, 41.66], [-4.78, 0.89, 41.21], [-1.38, 0.11, 41.15], [-6.48, 1.99, 41.02], [-9.47, -4.09, 40.42], [-12.27, -1.74, 40.11], [-2.61, -0.1, 40.08], [-4.24, -0.14, 40.06], [-3.42, 3.5, 38.61], [-5.05, 3.46, 38.59], [-4.75, 0.19, 38.56], [-7.55, 2.55, 38.25], [-10.54, -3.54, 37.65], [-6.28, 3.26, 37.52], [-2.87, 2.48, 37.46], [-2.1, -0.19, 37.01], [-3.9, 0.88, 36.79], [-5.75, 2.23, 36.37], [-5.06, -0.48, 35.89], [-11.59, -1.58, 35.46], [-13.37, -0.5, 35.28], [-3.26, 1.74, 34.76], [-9.18, -3.95, 34.73], [-4.96, 2.88, 34.61], [-3.22, -0.83, 34.07], [-6.14, 1.65, 33.79], [-1.07, 0.74, 33.7], [-2.69, 0.68, 33.65], [-6.51, 1.85, 32.23], [-12.89, -0.49, 32.3], [-3.29, 0.83, 32.15], [-5.94, 3.32, 31.86], [-4.48, -0.68, 31.73], [-4.76, 4.25, 31.21], [-5.92, 0.62, 31.38], [-0.74, 0.77, 30.86], [-2.75, 1.91, 30.59], [-4.1, 3.41, 30.02]], "largest_force_eV_per_A": 0.071}, "notes_on_the_results": {"warnings": ["The crystals have begun to react or mix, and the values include that. These atoms have lost at least half of their shortest bonds to their own crystal, and are bonded to the other: 1 O of ZnWO₄ (from Zn to Zn)."]}, "run_times": ["structure search with the learned potential PET-MAD and D3 (264 atoms): 1,017 s on 16 vCPUs (AMD EPYC).", "r²SCAN+rVV10 potentials and edges of a bulk crystal in our DFT code, 2 runs (12 to 20 atoms): 7 to 11 s each on 16 vCPUs (AMD EPYC, Intel Xeon).", "HSE06 band edges of a bulk crystal in our DFT code, 2 runs (12 to 20 atoms): 9 to 13 s each on 16 vCPUs (AMD EPYC).", "r²SCAN+rVV10 relaxation of a slab in our DFT code, 3 runs (120 to 264 atoms): 132 to 574 s each on 16 vCPUs (Intel Xeon).", "r²SCAN+rVV10 single point of a slab in our DFT code, 3 runs (120 to 264 atoms): 78 to 481 s each on 16 vCPUs (Intel Xeon)."]}